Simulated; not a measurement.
{"formula": "Hf2MoO4(PO4)2", "space_group": "Pbcn", "property": "band gap", "method": {"name": "HSE06, without phonons or spin–orbit coupling, but for the values that name the coupling", "program": "dft"}, "notes": ["The change that spin–orbit coupling makes to the gap is from HSE06 made self-consistent with it.", "Coordinates of k are in the reciprocal axes of the conventional cell."], "values": {"band_gap_eV": 4.79, "gap_type": "direct", "valence_top_at": "Γ", "conduction_bottom_at": "Γ", "least_direct_gap_eV": 4.79, "band_gap_with_spin_orbit_eV": 4.79, "least_direct_gap_with_spin_orbit_eV": 4.79}, "structure": {"cell": {"a": 12.316, "b": 9.174, "c": 9.339}, "sites": [["Hf", "8d", 0.13, 0.2263, 0.0479], ["Mo", "4c", 0, 0.5382, 0.25], ["P", "8d", 0.1439, 0.1163, 0.3945], ["O", "8d", 0.028, 0.1701, 0.4167], ["O", "8d", 0.0698, 0.3502, 0.8728], ["O", "8d", 0.0939, 0.4261, 0.1603], ["O", "8d", 0.1517, 0.0467, 0.9279], ["O", "8d", 0.1772, 0.1412, 0.2379], ["O", "8d", 0.2201, 0.1996, 0.4945]], "relaxed_in": "r²SCAN", "starting_structure": "a guess, made by putting other elements into another crystal's structure, and relaxing or resizing it with learned potentials"}, "ground_state": {"method": "r²SCAN", "program": "dft", "energy_above_hull_meV_per_atom": 0, "band_gap_eV": 3.7, "band_gap_with_spin_orbit_eV": 3.69, "magnetic_order": "none"}, "notes_on_the_results": {"notes": ["The conduction bands are as low at a point near k = (0, 0.33, 0), to within 0.01 eV."], "on_the_method": {"known_error": "In our tests on 35 oxides of early transition metals to which it gave over 4 eV, HSE06's gap was always wider than the measured one, mostly an edge of absorption, by 1.0 eV on average."}}, "run_times": {"this_property": ["HSE06 single point with band energies, 2 runs (68 atoms, 4 k-points): 53 s (bands at 1 k-point) and 1.9 min (bands at 5 k-points) on 32 vCPUs (Intel Xeon).", "HSE06+SOC single point with band energies (68 atoms, 4 k-points, bands at 1 k-point): 6.6 min on 32 vCPUs (Intel Xeon).", "Together these used 5.0 vCPU-hours."]}}